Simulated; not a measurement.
{"step": "SiBrI2* → SiBrI* + I*", "face": "C54-TiSi₂(131)", "method": "r²SCAN+rVV10 single points in two plane-wave PAW programs, our DFT code and VASP 6.6.1 (at 600 eV, mostly on its GW or hard potentials, with real-space projectors and from a rough start in RPBE), on a saddle and the minima on its two sides, as rev-vdW-DF2 made them from a learned potential's path. They share the slab of 72 atoms, the k-mesh and the smearing. Both values are without spin, so that they can be compared. rev-vdW-DF2 found no moment at the saddle, though r²SCAN may have a lower, magnetic state. The minima needn't be the lowest states of the reactants and products, and a star marks what is adsorbed. This tests the programs, and says nothing of the functional's own error.", "bonded": {"before": "Si to 1 Si and 2 Ti; I to 1 Ti (×2)", "top": "Si to 2 Ti; I to 1 Ti (×2)", "after": "Si to 1 Si and 1 Ti; I to 1 Ti (×2)"}, "top_above_the_minimum_before_it_eV": {"our DFT code": 0.047, "VASP": 0.047, "difference": "0.000 eV, of values near zero"}, "top_above_the_minimum_after_it_eV": {"our DFT code": 0.35, "VASP": 0.357, "difference": "0.007 eV, 2.0% of their mean size"}, "run_times": ["r²SCAN+rVV10 single point on a slab in our DFT code, with a search for lower electronic states, 3 runs (76 atoms): 116 to 137 s each on 16 vCPUs (AMD EPYC, Intel Xeon)."]}